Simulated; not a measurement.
{"series": "Selective deposition: each precursor on a layer of ethanedithiol [1,2-ethanedithiol] on bare W(110)", "what_changes": "the precursor", "about": "These values are gathered from the members' own records, and the series may have further members that aren't given here. A pair of members is compared in the methods that have both. The methods disagree on it if two put it in opposite orders, each by more than any stated margin, and it's otherwise too close to tell if one is within that margin. Signs are counted likewise. A percentage is null where the mean size is within the margin. Agreement between methods doesn't show that they're right.", "quantities": [{"quantity": "the whole precursor's adsorption energy on the full layer, in eV", "methods_and_checks": ["Plane-wave PAW DFT on slabs in the DFT code. Learned potentials proposed the structures, r²SCAN+rVV10 converged them, and any other method is a single point on those. Energies have no zero-point terms. Each member has the fastest of its searched reactions, by transition-state theory at 250 °C and 10 Pa, so the sort can change along the series. A product can fall back until its by-product leaves, or until a further step uses it up, which is assumed to take a second. An H atom that splits off an arriving molecule on a metal is assumed not to return. The layer is one packing in a small periodic cell, on an ideal slab, and a missing molecule repeats in every cell. A real layer has a range of gaps, and boundaries and dirt, and can spread aside to make room. A co-reactant can also change it, as by hydrolysing a silane's remaining ligands. So these numbers don't say whether a real film grows. No barrier in a layer has been checked against a measurement. Forty cases on layers were searched again, from another seed and with twice the effort. In r²SCAN+rVV10, 76 bound states moved by 0.06 eV on average (5% of the binding), and three were lower by 0.2 to 0.9 eV. 126 reactions' tops moved by 0.15 eV (13% of their mean distance from the gas's level): 12 were lower by 0.2 to 1.3 eV, and 14 higher by 0.2 to 1.0. So the fastest rate at 250 °C moved over a hundredfold on 17 of 75 faces. Both searches share their potentials and their rules for sites, and can miss the same path. These are calculated steps on ideal slabs, and no forecast of whether or where a film grows, even where the methods agree. A rule that we built on such steps called 22 of 50 published cases of selective deposition rightly (44%), where always saying “no selectivity” gets 25."], "members": [{"member": "Hf(NMe₂)₄ [tetrakis(dimethylamido)hafnium]", "r²SCAN+rVV10": -0.84, "rev-vdW-DF2": -0.74, "optB88-vdW": -1.08}, {"member": "HfCl₄ [hafnium tetrachloride]", "note": "It binds more strongly beyond a barrier to its entry.", "r²SCAN+rVV10": -0.82, "rev-vdW-DF2": -0.66, "optB88-vdW": -0.85}, {"member": "MoCl₅ [molybdenum pentachloride]", "note": "It's held by a transfer of charge, with no bond, and so this depends on its coverage.", "r²SCAN+rVV10": -2.9, "rev-vdW-DF2": -2.42, "optB88-vdW": -2.71}], "agreement": {"margin": 0.1, "all methods": {"on_each_member's_sign": {"agree": 3, "disagree": 0}, "on_each_pair's_order": {"agree": 2, "disagree": 0, "too_close_to_tell": 1}}, "rev-vdW-DF2 against r²SCAN+rVV10": {"on_each_member's_sign": {"agree": 3, "disagree": 0}, "on_each_pair's_order": {"agree": 2, "disagree": 0, "too_close_to_tell": 1}, "mean_difference": 0.247, "mean_absolute_difference_as_percent_of_the_mean_size": 16.2, "mean_absolute_difference_in_changes_between_members_as_percent_of_their_mean_size": 18.3}, "optB88-vdW against r²SCAN+rVV10": {"on_each_member's_sign": {"agree": 3, "disagree": 0}, "on_each_pair's_order": {"agree": 2, "disagree": 0, "too_close_to_tell": 1}, "mean_difference": -0.0267, "mean_absolute_difference_as_percent_of_the_mean_size": 10.1, "mean_absolute_difference_in_changes_between_members_as_percent_of_their_mean_size": 20.7}}}, {"quantity": "the whole precursor's adsorption energy on the layer with one molecule missing, in eV", "methods_and_checks": ["Plane-wave PAW DFT on slabs in the DFT code. Learned potentials proposed the structures, r²SCAN+rVV10 converged them, and any other method is a single point on those. Energies have no zero-point terms. Each member has the fastest of its searched reactions, by transition-state theory at 250 °C and 10 Pa, so the sort can change along the series. A product can fall back until its by-product leaves, or until a further step uses it up, which is assumed to take a second. An H atom that splits off an arriving molecule on a metal is assumed not to return. The layer is one packing in a small periodic cell, on an ideal slab, and a missing molecule repeats in every cell. A real layer has a range of gaps, and boundaries and dirt, and can spread aside to make room. A co-reactant can also change it, as by hydrolysing a silane's remaining ligands. So these numbers don't say whether a real film grows. No barrier in a layer has been checked against a measurement. Forty cases on layers were searched again, from another seed and with twice the effort. In r²SCAN+rVV10, 76 bound states moved by 0.06 eV on average (5% of the binding), and three were lower by 0.2 to 0.9 eV. 126 reactions' tops moved by 0.15 eV (13% of their mean distance from the gas's level): 12 were lower by 0.2 to 1.3 eV, and 14 higher by 0.2 to 1.0. So the fastest rate at 250 °C moved over a hundredfold on 17 of 75 faces. Both searches share their potentials and their rules for sites, and can miss the same path. These are calculated steps on ideal slabs, and no forecast of whether or where a film grows, even where the methods agree. A rule that we built on such steps called 22 of 50 published cases of selective deposition rightly (44%), where always saying “no selectivity” gets 25."], "members": [{"member": "Hf(NMe₂)₄ [tetrakis(dimethylamido)hafnium]", "r²SCAN+rVV10": -1.08, "rev-vdW-DF2": -0.92, "optB88-vdW": -1.26}, {"member": "HfCl₄ [hafnium tetrachloride]", "r²SCAN+rVV10": -2.64, "rev-vdW-DF2": -2.33, "optB88-vdW": -2.3}, {"member": "MoCl₅ [molybdenum pentachloride]", "r²SCAN+rVV10": -5.71, "rev-vdW-DF2": -5.22, "optB88-vdW": -5.19}], "agreement": {"margin": 0.1, "all methods": {"on_each_member's_sign": {"agree": 3, "disagree": 0}, "on_each_pair's_order": {"agree": 3, "disagree": 0}}, "rev-vdW-DF2 against r²SCAN+rVV10": {"on_each_member's_sign": {"agree": 3, "disagree": 0}, "on_each_pair's_order": {"agree": 3, "disagree": 0}, "mean_difference": 0.32, "mean_absolute_difference_as_percent_of_the_mean_size": 10.2, "mean_absolute_difference_in_changes_between_members_as_percent_of_their_mean_size": 7.1}, "optB88-vdW against r²SCAN+rVV10": {"on_each_member's_sign": {"agree": 3, "disagree": 0}, "on_each_pair's_order": {"agree": 3, "disagree": 0}, "mean_difference": 0.227, "mean_absolute_difference_as_percent_of_the_mean_size": 11.0, "mean_absolute_difference_in_changes_between_members_as_percent_of_their_mean_size": 15.1}}}, {"quantity": "the energy of the fastest reaction's top on the layer with one molecule missing, from the reactants, in eV", "methods_and_checks": ["Plane-wave PAW DFT on slabs in the DFT code. Learned potentials proposed the structures, r²SCAN+rVV10 converged them, and any other method is a single point on those. Energies have no zero-point terms. Each member has the fastest of its searched reactions, by transition-state theory at 250 °C and 10 Pa, so the sort can change along the series. A product can fall back until its by-product leaves, or until a further step uses it up, which is assumed to take a second. An H atom that splits off an arriving molecule on a metal is assumed not to return. The layer is one packing in a small periodic cell, on an ideal slab, and a missing molecule repeats in every cell. A real layer has a range of gaps, and boundaries and dirt, and can spread aside to make room. A co-reactant can also change it, as by hydrolysing a silane's remaining ligands. So these numbers don't say whether a real film grows. No barrier in a layer has been checked against a measurement. Forty cases on layers were searched again, from another seed and with twice the effort. In r²SCAN+rVV10, 76 bound states moved by 0.06 eV on average (5% of the binding), and three were lower by 0.2 to 0.9 eV. 126 reactions' tops moved by 0.15 eV (13% of their mean distance from the gas's level): 12 were lower by 0.2 to 1.3 eV, and 14 higher by 0.2 to 1.0. So the fastest rate at 250 °C moved over a hundredfold on 17 of 75 faces. Both searches share their potentials and their rules for sites, and can miss the same path. These are calculated steps on ideal slabs, and no forecast of whether or where a film grows, even where the methods agree. A rule that we built on such steps called 22 of 50 published cases of selective deposition rightly (44%), where always saying “no selectivity” gets 25."], "members": [{"member": "HfCl₄ [hafnium tetrachloride]", "note": "HfCl₄ → HfCl₃* + Cl*.", "r²SCAN+rVV10": -2.27, "rev-vdW-DF2": -1.98, "optB88-vdW": -1.97}, {"member": "MoCl₅ [molybdenum pentachloride]", "note": "MoCl₅ → MoCl₄* + Cl*. Somewhere on its path inhibitors have moved across the face, with no barrier calculated for that. Somewhere on its path other bonds changed too, or an inhibitor was pushed up.", "r²SCAN+rVV10": -5.54, "rev-vdW-DF2": -5.09, "optB88-vdW": -5.11}], "agreement": {"margin": 0.1, "all methods": {"on_each_member's_sign": {"agree": 2, "disagree": 0}, "on_each_pair's_order": {"agree": 1, "disagree": 0}}, "rev-vdW-DF2 against r²SCAN+rVV10": {"on_each_member's_sign": {"agree": 2, "disagree": 0}, "on_each_pair's_order": {"agree": 1, "disagree": 0}, "mean_difference": 0.37, "mean_absolute_difference_as_percent_of_the_mean_size": 9.5, "mean_absolute_difference_in_changes_between_members_as_percent_of_their_mean_size": 4.9}, "optB88-vdW against r²SCAN+rVV10": {"on_each_member's_sign": {"agree": 2, "disagree": 0}, "on_each_pair's_order": {"agree": 1, "disagree": 0}, "mean_difference": 0.365, "mean_absolute_difference_as_percent_of_the_mean_size": 9.3, "mean_absolute_difference_in_changes_between_members_as_percent_of_their_mean_size": 4.0}}}]}